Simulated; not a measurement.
{"series": "Wet etching of Si(NH₂)₃–NH₂ by water", "what_changes": "the number of explicit waters", "about": "These values are gathered from the members' own records, and the series may have further members that aren't given here. A pair of members is compared in the methods that have both. The methods disagree on it if two put it in opposite orders, each by more than any stated margin, and it's otherwise too close to tell if one is within that margin. Signs are counted likewise. A percentage is null where the mean size is within the margin. Agreement between methods doesn't show that they're right.", "quantities": [{"quantity": "the free-energy barrier at 25 °C, in kJ/mol, as the largest rise from the separate reactants, their complex or an intermediate", "methods_and_checks": ["Each cluster is a free molecule, whose name gives the bond that breaks after a dash, or as atoms 1 and 2 of its SMILES, and one step's rate isn't a film's etch rate. The functionals' values are def2-TZVPD single points by PySCF 2.15.1, in SMD water unless another continuum is named, on B3LYP-D4's structures, which a learned potential proposed, and with B3LYP-D4's vibrations. Any CCSD(T) is Psi4 1.11's DLPNO, with MP2's correction to the basis limit and ωB97M-V's solvation. The separate reactants are the cluster alone, and the etchant with its waters, each at 1 mol/L but for water, which is pure. Every method's barrier is along the path whose top is the lowest found by ωB97M-V, though it may start from a minimum beside that path, and every method's highest free energy is on that same path, which needn't be the lowest by the other methods. These calculations missed their check against measurements. ωB97M-V's barriers are 13 kJ/mol (17%) off on average for molecules in water, and order 49 of 53 clearly different pairs rightly, but its differences are about as far off as the measured ones are large. Against films' etch rates it's 27 kJ/mol (30%) off for Si, Ge and their compounds, and 44 (54%) too low for metals' oxides. It orders only 24 of 35 clear pairs of films rightly, and wrongly makes nitride faster than silica in dilute HF, and Ge slower than Si in H₂O₂."], "members": [{"member": "no further water molecules", "note": "Associative.", "ωB97M-V": 97.3, "PBE0-D3(BJ)": 97.4, "r²SCAN-D4": 93.2, "LC-ωPBE-D3(BJ)": 99.3, "CCSD(T)": 103.4, "ωB97M-V in C-PCM": 108.3}, {"member": "1 further water molecule", "note": "Associative.", "ωB97M-V": 89.7, "PBE0-D3(BJ)": 83.7, "r²SCAN-D4": 75.8, "LC-ωPBE-D3(BJ)": 87.2, "CCSD(T)": 98.2, "ωB97M-V in C-PCM": 95.3}, {"member": "2 further water molecules", "note": "Associative.", "ωB97M-V": 79.9, "PBE0-D3(BJ)": 76.8, "r²SCAN-D4": 67.9, "LC-ωPBE-D3(BJ)": 79.9, "CCSD(T)": 89.5, "ωB97M-V in C-PCM": 82.2}, {"member": "3 further water molecules", "note": "Associative.", "ωB97M-V": 74.8, "PBE0-D3(BJ)": 69.7, "r²SCAN-D4": 62.8, "LC-ωPBE-D3(BJ)": 72.1, "CCSD(T)": 83.5, "ωB97M-V in C-PCM": 78.3}, {"member": "4 further water molecules", "note": "Associative.", "ωB97M-V": 75.7, "PBE0-D3(BJ)": 70.4, "r²SCAN-D4": 62.2, "LC-ωPBE-D3(BJ)": 73.6, "CCSD(T)": 84.6, "ωB97M-V in C-PCM": 84.7}, {"member": "6 further water molecules", "note": "Associative.", "ωB97M-V": 71.0, "PBE0-D3(BJ)": 65.1, "r²SCAN-D4": 56.8, "LC-ωPBE-D3(BJ)": 63.8, "ωB97M-V in C-PCM": 86.9}], "agreement": {"margin": 4.0, "all methods": {"on_each_member's_sign": {"agree": 6, "disagree": 0}, "on_each_pair's_order": {"agree": 9, "disagree": 2, "too_close_to_tell": 4}}, "PBE0-D3(BJ) against ωB97M-V": {"on_each_member's_sign": {"agree": 6, "disagree": 0}, "on_each_pair's_order": {"agree": 13, "disagree": 0, "too_close_to_tell": 2}, "mean_difference": -4.22, "mean_absolute_difference_as_percent_of_the_mean_size": 5.2, "mean_absolute_difference_in_changes_between_members_as_percent_of_their_mean_size": 21.7}, "r²SCAN-D4 against ωB97M-V": {"on_each_member's_sign": {"agree": 6, "disagree": 0}, "on_each_pair's_order": {"agree": 13, "disagree": 0, "too_close_to_tell": 2}, "mean_difference": -11.6, "mean_absolute_difference_as_percent_of_the_mean_size": 14.3, "mean_absolute_difference_in_changes_between_members_as_percent_of_their_mean_size": 32.0}, "LC-ωPBE-D3(BJ) against ωB97M-V": {"on_each_member's_sign": {"agree": 6, "disagree": 0}, "on_each_pair's_order": {"agree": 13, "disagree": 0, "too_close_to_tell": 2}, "mean_difference": -2.08, "mean_absolute_difference_as_percent_of_the_mean_size": 3.4, "mean_absolute_difference_in_changes_between_members_as_percent_of_their_mean_size": 30.2}, "ωB97M-V in C-PCM against ωB97M-V": {"on_each_member's_sign": {"agree": 6, "disagree": 0}, "on_each_pair's_order": {"agree": 9, "disagree": 1, "too_close_to_tell": 5}, "mean_difference": 7.88, "mean_absolute_difference_as_percent_of_the_mean_size": 9.7, "mean_absolute_difference_in_changes_between_members_as_percent_of_their_mean_size": 52.1}, "CCSD(T) against ωB97M-V": {"on_each_member's_sign": {"agree": 5, "disagree": 0}, "on_each_pair's_order": {"agree": 9, "disagree": 0, "too_close_to_tell": 1}, "mean_difference": 8.36, "mean_absolute_difference_as_percent_of_the_mean_size": 10.0, "mean_absolute_difference_in_changes_between_members_as_percent_of_their_mean_size": 12.5}}}, {"quantity": "the path's highest free energy above the separate reactants at 25 °C, in kJ/mol", "methods_and_checks": ["Each cluster is a free molecule, whose name gives the bond that breaks after a dash, or as atoms 1 and 2 of its SMILES, and one step's rate isn't a film's etch rate. The functionals' values are def2-TZVPD single points by PySCF 2.15.1, in SMD water unless another continuum is named, on B3LYP-D4's structures, which a learned potential proposed, and with B3LYP-D4's vibrations. Any CCSD(T) is Psi4 1.11's DLPNO, with MP2's correction to the basis limit and ωB97M-V's solvation. The separate reactants are the cluster alone, and the etchant with its waters, each at 1 mol/L but for water, which is pure. Every method's barrier is along the path whose top is the lowest found by ωB97M-V, though it may start from a minimum beside that path, and every method's highest free energy is on that same path, which needn't be the lowest by the other methods. These calculations missed their check against measurements. ωB97M-V's barriers are 13 kJ/mol (17%) off on average for molecules in water, and order 49 of 53 clearly different pairs rightly, but its differences are about as far off as the measured ones are large. Against films' etch rates it's 27 kJ/mol (30%) off for Si, Ge and their compounds, and 44 (54%) too low for metals' oxides. It orders only 24 of 35 clear pairs of films rightly, and wrongly makes nitride faster than silica in dilute HF, and Ge slower than Si in H₂O₂."], "members": [{"member": "no further water molecules", "ωB97M-V": 97.3, "PBE0-D3(BJ)": 97.4, "r²SCAN-D4": 93.2, "LC-ωPBE-D3(BJ)": 99.3, "CCSD(T)": 103.4, "ωB97M-V in C-PCM": 108.3}, {"member": "1 further water molecule", "ωB97M-V": 89.7, "PBE0-D3(BJ)": 83.7, "r²SCAN-D4": 75.8, "LC-ωPBE-D3(BJ)": 87.2, "CCSD(T)": 98.2, "ωB97M-V in C-PCM": 95.3}, {"member": "2 further water molecules", "ωB97M-V": 79.9, "PBE0-D3(BJ)": 76.8, "r²SCAN-D4": 67.9, "LC-ωPBE-D3(BJ)": 79.9, "CCSD(T)": 89.5, "ωB97M-V in C-PCM": 82.2}, {"member": "3 further water molecules", "ωB97M-V": 74.8, "PBE0-D3(BJ)": 69.7, "r²SCAN-D4": 62.8, "LC-ωPBE-D3(BJ)": 72.1, "CCSD(T)": 83.5, "ωB97M-V in C-PCM": 78.3}, {"member": "4 further water molecules", "ωB97M-V": 75.7, "PBE0-D3(BJ)": 70.4, "r²SCAN-D4": 62.2, "LC-ωPBE-D3(BJ)": 73.6, "CCSD(T)": 84.6, "ωB97M-V in C-PCM": 84.7}, {"member": "6 further water molecules", "ωB97M-V": 71.0, "PBE0-D3(BJ)": 62.0, "r²SCAN-D4": 56.8, "LC-ωPBE-D3(BJ)": 63.8, "ωB97M-V in C-PCM": 86.9}], "agreement": {"margin": 4.0, "all methods": {"on_each_member's_sign": {"agree": 6, "disagree": 0}, "on_each_pair's_order": {"agree": 9, "disagree": 2, "too_close_to_tell": 4}}, "PBE0-D3(BJ) against ωB97M-V": {"on_each_member's_sign": {"agree": 6, "disagree": 0}, "on_each_pair's_order": {"agree": 13, "disagree": 0, "too_close_to_tell": 2}, "mean_difference": -4.73, "mean_absolute_difference_as_percent_of_the_mean_size": 5.9, "mean_absolute_difference_in_changes_between_members_as_percent_of_their_mean_size": 30.2}, "r²SCAN-D4 against ωB97M-V": {"on_each_member's_sign": {"agree": 6, "disagree": 0}, "on_each_pair's_order": {"agree": 13, "disagree": 0, "too_close_to_tell": 2}, "mean_difference": -11.6, "mean_absolute_difference_as_percent_of_the_mean_size": 14.3, "mean_absolute_difference_in_changes_between_members_as_percent_of_their_mean_size": 32.0}, "LC-ωPBE-D3(BJ) against ωB97M-V": {"on_each_member's_sign": {"agree": 6, "disagree": 0}, "on_each_pair's_order": {"agree": 13, "disagree": 0, "too_close_to_tell": 2}, "mean_difference": -2.08, "mean_absolute_difference_as_percent_of_the_mean_size": 3.4, "mean_absolute_difference_in_changes_between_members_as_percent_of_their_mean_size": 30.2}, "ωB97M-V in C-PCM against ωB97M-V": {"on_each_member's_sign": {"agree": 6, "disagree": 0}, "on_each_pair's_order": {"agree": 9, "disagree": 1, "too_close_to_tell": 5}, "mean_difference": 7.88, "mean_absolute_difference_as_percent_of_the_mean_size": 9.7, "mean_absolute_difference_in_changes_between_members_as_percent_of_their_mean_size": 52.1}, "CCSD(T) against ωB97M-V": {"on_each_member's_sign": {"agree": 5, "disagree": 0}, "on_each_pair's_order": {"agree": 9, "disagree": 0, "too_close_to_tell": 1}, "mean_difference": 8.36, "mean_absolute_difference_as_percent_of_the_mean_size": 10.0, "mean_absolute_difference_in_changes_between_members_as_percent_of_their_mean_size": 12.5}}}]}